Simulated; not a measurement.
{"material": "P-4m2 AlGaAs₂(100) [zincblende (110)] on Ibam SiSe₂(010)", "family": "junctions of semiconductors and insulators", "design": {"substrate": "SiSe2", "film": "AlGaAs2", "fit": 1}, "method": "One abrupt interface between two stoichiometric slabs in vacuum, at 0 K, with the film strained to the substrate. Indices are on the axes of each space group's standard setting. Each crystal was relaxed beforehand in r²SCAN+rVV10 in VASP. The learned potential PET-MAD ranked its faces and endings, and with D3 chose the arrangement, and but for magnetic metals and some other magnets set the film's thinning and inner displacements and each slab's far face, which DFT holds as they are. r²SCAN+rVV10 in our DFT code (PAW, 480 eV, dipole correction) relaxed up to 6 Å on each side of the interface, and the same atoms of each slab alone, for up to three pairs of endings. The values are those of the pair with the highest work of separation less the cost of its two cuts, which is the potential's less what the bare slabs gain in DFT. Band edges are those of the unstrained bulk crystals in HSE06, plus any spin–orbit shift from r²SCAN in VASP, lined up by the atoms' potentials in each slab's middle, and followed to the interface along any field there.", "check_against_measurements": {"summary": "The valence offsets were compared with published measurements on 103 pairs, whatever face was measured, and the conduction offsets on 40, many of them derived from measured gaps. They were 0.91 and 0.93 eV off (root mean square). Half of the valence offsets were within 0.38 eV, but 19 missed by over 1 eV, and the worst by 3.9 eV. Sorted afterwards, those with a face that is said to be made neutral by a partly filled plane, or with a warning of a field, did no better than predicting no change, and those with a gap of over 6 eV were about 1.2 eV off. The work and the dipole are unchecked. About a fifth of the library was added after this comparison: most of its magnets, ordered alloys and semimetals, every crystal of over 24 atoms, and those with Pr, Nd or a noble gas.", "properties": {"valence offset": {"bar": "missed, with a mean error in a change of 0.92 eV, against a bar of 0.35 and 1.76 for predicting no change", "least_change_taken_as_resolved": "0.95 eV"}, "conduction offset": {"bar": "missed, with a mean error in a change of 0.70 eV, against a bar of 0.35 and 1.42 for predicting no change", "least_change_taken_as_resolved": "0.95 eV"}}}, "known_limit": "Our DFT code often warns that a k-mesh, which is shifted off Γ, lacks the crystal's symmetry. For 107 bulk crystals with that warning, the HSE06 gaps were within 0.1 eV of VASP's. Its effect on the slabs is untested.", "warnings": ["Under this face, AlGaAs₂'s ordered cell has planes with unlike shares of Ga and Al, where a random alloy's are alike. So its bare levels and the values belong to this ordering and ending, and needn't be the alloy's.", "AlGaAs₂ is a small ordered cell, which stands for a crystal whose mixed atoms are usually disordered. Its gap and band edges may differ from a random one's by a few tenths of an eV.", "Nothing tests how far the two crystals would react in time, or whether this interface could be grown. Other faces, endings or oxygen contents can give very different values."], "substrate": {"formula": "SiSe2", "space_group": "Ibam", "lattice_lengths_A": [6.008, 9.642, 5.851], "face": "(010)", "cells_in_the_ending": 1, "outer_planes_before_relaxing": "Se₂, Si₂ at 1.2 Å, Se₂ at 2.4 Å", "on_the_relaxed_bare_face": "each element's outermost atom lies at a depth of 0.0 Å for Se and 1.2 Å for Si", "hse06_gap_eV": 2.66, "r2scan_rvv10_gap_without_spin_orbit_coupling_eV": 2.04, "spin_orbit_coupling_included": true, "bare_ionisation_energy_eV": 6.22, "bare_electron_affinity_eV": 3.56}, "film": {"formula": "AlGaAs2", "space_group": "P-4m2", "lattice_lengths_A": [3.996, 3.996, 5.672], "face": "(100)", "cells_in_the_ending": 1, "outer_planes_before_relaxing": "AlAs, GaAs at 2.0 Å", "on_the_relaxed_bare_face": "each element's outermost atom lies at a depth of 0.0 Å for As, 0.7 Å for Al and 2.1 Å for Ga", "note": "The lattice lengths are the unstrained crystal's, and the bare levels the strained film's.", "hse06_gap_eV": 1.75, "r2scan_rvv10_gap_without_spin_orbit_coupling_eV": 1.46, "spin_orbit_coupling_included": true, "bare_ionisation_energy_eV": 5.48, "bare_electron_affinity_eV": 3.73}, "fit": "3 cells of AlGaAs₂(100) on 2 of SiSe₂(010), with [001] along [001], in 70.3 Å² and 120 atoms; the film is strained by +3.1% and +0.2% in the plane and −1.1% along its normal", "values": {"valence_offset_eV": 0.87, "conduction_offset_eV": -0.04, "work_of_separation_J_per_m2": 0.16, "shortest_distance_across_A": 3.55, "interface_dipole_eV": 0.14, "alignment": "between types I and II, as the two conduction edges are nearly level"}, "standard_errors": {"valence_offset_eV": 0.07, "conduction_offset_eV": 0.07, "interface_dipole_eV": 0.03, "shortest_distance_across_A": 0.01}, "definitions": {"valence_offset_eV": "The film's valence edge less the substrate's.", "conduction_offset_eV": "The film's conduction edge less the substrate's.", "work_of_separation_J_per_m2": "The energy to part the interface into two relaxed slabs, with the film still strained.", "shortest_distance_across_A": "The shortest distance between an atom of the substrate and one of the film.", "interface_dipole_eV": "How far joining raises the film's levels against the substrate's, from where a common vacuum level puts them.", "standard_errors": "Rough allowances for tied endings, a field in a slab, charge in r²SCAN's bands or a semimetal's gap on the k-mesh. They aren't statistical, and leave out the method's own error."}, "search": ["the learned potential PET-MAD, with D3's dispersion, relaxed 32 placings of 2 pairs of endings, and has a work of separation of 0.16 J/m² for this one", "SiSe₂ ends, before relaxing and in one cell of its face, in Se₂, Si₂ at 1.2 Å, Se₂ at 2.4 Å", "AlGaAs₂ ends, before relaxing and in one cell of its face, in AlAs, GaAs at 2.0 Å", "AlGaAs₂'s indices are on its ordered cell's axes, and its (100) is the (110) face of its parent zincblende"], "other_endings": ["in the same DFT with AlGaAs₂ ending in GaAs, AlAs at 2.0 Å, which ranks 0.01 J/m² behind: valence offset +0.72 eV, conduction offset −0.18 eV, dipole +0.08 eV and work of separation 0.15 J/m², with a bare ionisation energy of 5.57 eV for AlGaAs₂ and As–Se nearest across (its joined cell's furthest atom, of Ga, moved 0.64 Å)", "another pair of endings ties with the first, in this ranking or in the potential's alone, so its values could have come first"], "bonding": "shortest distance across 3.55 Å (As–Se, the film's atom first); contacts within 1.17 times their covalent radii and 0.7 Å of both atoms' shortest: none", "structure": {"cell_A": [[5.851, 0.0, 0.0], [0.0, 12.015, 0.0], [0.0, 0.0, 56.0]], "symbols": "Se Se Si Si Se Se Se Se Si Si Se Se Se Se Si Si Se Se Se Se Si Si Se Se Se Se Si Si Se Se Se Se Si Si Se Se Se Se Si Si Se Se Se Se Si Si Se Se Ga As Al As Ga As Al As Ga As Al As Ga As Al As Ga As Al As Ga As Al As Ga As Al As Ga As Al As Ga As Al As Ga As Al As Ga As Al As Ga As Al As Ga As Al As Ga As Al As Ga As Al As Ga As Al As Ga As Al As Ga As Al As", "substrate_atoms": 48, "positions_from_the_learned_potential_A": [[5.85, 4.27, 6.9], [2.92, 1.77, 6.89], [4.39, 3.01, 8.12], [1.46, 3.01, 8.12], [5.85, 1.74, 9.32], [2.92, 4.28, 9.33], [2.93, 1.28, 11.78], [0.0, 4.73, 11.78], [1.46, 0.0, 12.98], [4.39, 0.0, 12.98], [2.93, 4.73, 14.17], [0.0, 1.28, 14.17], [0.0, 4.29, 16.6], [2.93, 1.72, 16.6], [4.39, 3.0, 17.8], [1.46, 3.0, 17.8], [0.0, 1.72, 19.0], [2.93, 4.29, 19.0], [3.3, 1.3, 21.6], [5.47, 4.71, 21.48], [1.83, 11.93, 22.67], [4.74, 11.93, 22.7], [2.53, 4.75, 23.9], [0.38, 1.03, 24.03], [5.85, 10.27, 6.9], [2.92, 7.78, 6.89], [4.39, 9.02, 8.12], [1.46, 9.02, 8.12], [5.85, 7.75, 9.32], [2.92, 10.29, 9.33], [2.93, 7.29, 11.78], [0.0, 10.73, 11.78], [1.46, 6.01, 12.98], [4.39, 6.01, 12.98], [2.93, 10.73, 14.17], [0.0, 7.29, 14.17], [0.0, 10.29, 16.6], [2.93, 7.73, 16.6], [4.39, 9.01, 17.8], [1.46, 9.01, 17.8], [0.0, 7.73, 19.0], [2.93, 10.29, 19.0], [2.58, 7.26, 21.47], [0.35, 10.77, 21.39], [1.1, 5.98, 22.64], [4.02, 5.98, 22.7], [3.28, 10.56, 23.77], [5.51, 7.25, 23.88], [2.47, 0.85, 48.43], [1.29, 2.85, 49.11], [5.83, 2.86, 47.02], [4.38, 0.86, 46.92], [2.88, 0.86, 44.94], [1.41, 2.86, 44.98], [5.82, 2.86, 42.99], [4.37, 0.86, 42.99], [2.89, 0.87, 41.01], [1.43, 2.88, 41.01], [5.82, 2.86, 39.03], [4.37, 0.86, 39.03], [2.89, 0.87, 37.06], [1.43, 2.88, 37.06], [5.82, 2.86, 35.08], [4.37, 0.86, 35.08], [2.89, 0.87, 33.11], [1.43, 2.88, 33.11], [5.8, 2.88, 31.15], [4.35, 0.87, 31.13], [2.9, 0.87, 29.11], [1.46, 2.87, 29.18], [5.43, 2.86, 27.66], [4.18, 0.88, 27.0], [2.47, 4.86, 48.43], [1.29, 6.86, 49.11], [5.83, 6.86, 47.02], [4.38, 4.86, 46.92], [2.88, 4.86, 44.94], [1.41, 6.87, 44.98], [5.82, 6.87, 42.99], [4.37, 4.86, 42.99], [2.89, 4.88, 41.01], [1.43, 6.88, 41.01], [5.82, 6.87, 39.03], [4.37, 4.86, 39.03], [2.89, 4.88, 37.06], [1.43, 6.88, 37.06], [5.82, 6.87, 35.08], [4.37, 4.86, 35.08], [2.89, 4.88, 33.11], [1.43, 6.88, 33.11], [5.82, 6.88, 31.13], [4.35, 4.88, 31.13], [2.93, 4.87, 29.08], [1.46, 6.88, 29.14], [5.44, 6.88, 27.59], [4.26, 4.85, 27.01], [2.47, 8.86, 48.43], [1.29, 10.86, 49.11], [5.83, 10.87, 47.02], [4.38, 8.87, 46.92], [2.88, 8.87, 44.94], [1.41, 10.87, 44.98], [5.82, 10.87, 42.99], [4.37, 8.87, 42.99], [2.89, 8.88, 41.01], [1.43, 10.89, 41.01], [5.82, 10.87, 39.03], [4.37, 8.87, 39.03], [2.89, 8.88, 37.06], [1.43, 10.89, 37.06], [5.82, 10.87, 35.08], [4.37, 8.87, 35.08], [2.89, 8.88, 33.11], [1.43, 10.89, 33.11], [5.81, 10.88, 31.14], [4.35, 8.88, 31.13], [2.91, 8.89, 29.09], [1.43, 10.88, 29.15], [5.4, 10.89, 27.61], [4.21, 8.87, 27.0]], "relaxed_positions_A": [[5.85, 4.27, 6.9], [2.92, 1.77, 6.89], [4.39, 3.01, 8.12], [1.46, 3.01, 8.12], [5.85, 1.74, 9.32], [2.92, 4.28, 9.33], [2.93, 1.28, 11.78], [0.0, 4.73, 11.78], [1.46, 0.0, 12.98], [4.39, 0.0, 12.98], [2.93, 4.73, 14.17], [0.0, 1.28, 14.17], [0.0, 4.29, 16.6], [2.93, 1.72, 16.6], [4.39, 3.0, 17.8], [1.46, 3.0, 17.8], [0.0, 1.72, 19.0], [2.93, 4.29, 19.0], [3.27, 1.3, 21.58], [5.49, 4.71, 21.47], [1.81, 11.93, 22.66], [4.72, 11.94, 22.69], [2.55, 4.74, 23.89], [0.36, 1.04, 24.02], [5.85, 10.27, 6.9], [2.92, 7.78, 6.89], [4.39, 9.02, 8.12], [1.46, 9.02, 8.12], [5.85, 7.75, 9.32], [2.92, 10.29, 9.33], [2.93, 7.29, 11.78], [0.0, 10.73, 11.78], [1.46, 6.01, 12.98], [4.39, 6.01, 12.98], [2.93, 10.73, 14.17], [0.0, 7.29, 14.17], [0.0, 10.29, 16.6], [2.93, 7.73, 16.6], [4.39, 9.01, 17.8], [1.46, 9.01, 17.8], [0.0, 7.73, 19.0], [2.93, 10.29, 19.0], [2.6, 7.27, 21.46], [0.32, 10.76, 21.39], [1.13, 5.99, 22.64], [4.04, 5.99, 22.69], [3.25, 10.57, 23.77], [5.53, 7.25, 23.88], [2.48, 0.85, 48.43], [1.3, 2.85, 49.12], [5.83, 2.86, 47.03], [4.39, 0.85, 46.93], [2.88, 0.86, 44.95], [1.41, 2.86, 44.98], [5.82, 2.86, 42.99], [4.37, 0.86, 42.99], [2.9, 0.87, 41.02], [1.44, 2.88, 41.02], [5.82, 2.86, 39.04], [4.37, 0.86, 39.04], [2.9, 0.87, 37.07], [1.44, 2.88, 37.07], [5.82, 2.86, 35.09], [4.37, 0.86, 35.09], [2.9, 0.87, 33.11], [1.44, 2.88, 33.11], [5.81, 2.88, 31.15], [4.35, 0.87, 31.13], [2.9, 0.87, 29.1], [1.46, 2.87, 29.17], [5.42, 2.85, 27.66], [4.18, 0.88, 27.0], [2.48, 4.86, 48.43], [1.3, 6.86, 49.12], [5.83, 6.86, 47.03], [4.39, 4.86, 46.93], [2.88, 4.86, 44.95], [1.41, 6.87, 44.98], [5.82, 6.87, 42.99], [4.37, 4.86, 42.99], [2.9, 4.88, 41.02], [1.44, 6.88, 41.02], [5.82, 6.87, 39.04], [4.37, 4.86, 39.04], [2.9, 4.88, 37.07], [1.44, 6.88, 37.07], [5.82, 6.87, 35.09], [4.37, 4.86, 35.09], [2.9, 4.88, 33.11], [1.44, 6.88, 33.11], [5.82, 6.88, 31.14], [4.35, 4.88, 31.12], [2.92, 4.87, 29.09], [1.47, 6.88, 29.14], [5.44, 6.88, 27.6], [4.26, 4.86, 27.01], [2.48, 8.86, 48.43], [1.3, 10.86, 49.12], [5.83, 10.87, 47.03], [4.39, 8.86, 46.93], [2.88, 8.87, 44.95], [1.41, 10.87, 44.98], [5.82, 10.87, 42.99], [4.37, 8.87, 42.99], [2.9, 8.88, 41.02], [1.44, 10.89, 41.02], [5.82, 10.87, 39.04], [4.37, 8.87, 39.04], [2.9, 8.88, 37.07], [1.44, 10.89, 37.07], [5.82, 10.87, 35.09], [4.37, 8.87, 35.09], [2.9, 8.88, 33.11], [1.44, 10.89, 33.11], [5.81, 10.88, 31.15], [4.35, 8.88, 31.12], [2.91, 8.89, 29.09], [1.44, 10.88, 29.15], [5.4, 10.89, 27.61], [4.21, 8.88, 26.99]], "largest_force_eV_per_A": 0.013}, "run_times": ["structure search with the learned potential PET-MAD and D3 (120 atoms): 279 s on 16 vCPUs (AMD EPYC).", "r²SCAN+rVV10 potentials and edges of a bulk crystal in our DFT code, 2 runs (4 to 6 atoms): 6 to 7 s each on 16 vCPUs (AMD EPYC, Intel Xeon).", "HSE06 band edges of a bulk crystal in our DFT code, 2 runs (4 to 6 atoms): 9 to 11 s each on 16 vCPUs (AMD EPYC).", "r²SCAN+rVV10 relaxation of a slab in our DFT code, 5 runs (48 to 120 atoms): 55 to 354 s each on 16 vCPUs (AMD EPYC).", "r²SCAN+rVV10 single point of a slab in our DFT code, 5 runs (48 to 120 atoms): 32 to 175 s each on 16 vCPUs (AMD EPYC, Intel Xeon)."]}